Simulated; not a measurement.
{"series": "The cleavage of cubic perovskite crystals on (1 0 0)", "what_changes": "the crystal", "about": "These values are gathered from the members' own records, and the series may have further members that aren't given here. A pair of members is compared in the methods that have both. The methods disagree on it if two put it in opposite orders, each by more than any stated margin, and it's otherwise too close to tell if one is within that margin. Signs are counted likewise. A percentage is null where the mean size is within the margin. Agreement between methods doesn't show that they're right.", "quantities": [{"quantity": "the lowest relaxed work of separation, in J/m²", "methods_and_checks": ["The work of separation is the energy to part the crystal at a cut, per unit area, and so is the sum of the two new faces' energies. The rigid one moves the two sides apart with no atom relaxed, and the traction is its slope with the opening. r²SCAN relaxed a member in VASP 6.6.1 (a patched build), and any other functional is a single point on its structures, strained to its own lattice but for HSE06 and r²SCAN+rVV10. On the cases calculated so far, the main method missed its check against published measurements, most of them taken from abstracts or at second hand: Griffith's toughness was off by 31% (0.18 MPa√m) at the median of 37 measured planes of brittle crystals, and too low in 25, and the order was right in 92% of the pairs whose measurements differ by over 30%. The plane of lowest toughness was one that is seen to cleave most readily in 36 of 47 crystals."], "members": [{"member": "KTaO3", "note": "The narrow slab's relaxation reaches its held middle, whose bonds changed by up to 6.6% and whose forces reach 5.8 eV/Å. So a thicker slab may give a lower work. The narrow slab relaxed without the dipole correction, though its faces' levels differ by 1.3 eV. With it its ions would move a little, and those levels with them. The cut's two faces differ, and charge or a field can pass between them through so thin a slab. The work may then depend on its thickness. The rigid cut has no gap, as is usual for a polar cut, whose work may be much lower with a stepped cut in a larger cell than was searched. The wider slab's relaxation reaches its held middle, whose bonds changed by up to 1.3% and whose forces reach 2.2 eV/Å. So a thicker slab may give a lower work.", "r2SCAN": 2.41, "PBEsol": 2.25, "r2SCAN+rVV10": 2.86, "HSE06": 2.1}, {"member": "SrTiO3", "note": "In r²SCAN this structure is unstable, or nearly so, even with no load: its lowest phonon is 2.88i THz at Γ, and its stiffness's least eigenvalue 123 GPa. So the values are those of a crystal that may distort only as far as its cell and symmetry allow. The cut's two faces differ, and charge or a field can pass between them through so thin a slab. The work may then depend on its thickness.", "r2SCAN": 2.45, "PBEsol": 2.28, "r2SCAN+rVV10": 2.85, "HSE06": 2.23}, {"member": "BaZrO3", "note": "The cut's two faces differ, and charge or a field can pass between them through so thin a slab. The work may then depend on its thickness.", "r2SCAN": 2.33, "PBEsol": 2.18, "r2SCAN+rVV10": 2.7, "HSE06": 2.16}, {"member": "BaSnO3", "note": "The cut's two faces differ, and charge or a field can pass between them through so thin a slab. The work may then depend on its thickness.", "r2SCAN": 2.41, "PBEsol": 2.21, "r2SCAN+rVV10": 2.81, "HSE06": 2.24}], "agreement": {"margin": 0.03, "all methods": {"on_each_member's_sign": {"agree": 4, "disagree": 0}, "on_each_pair's_order": {"agree": 1, "disagree": 2, "too_close_to_tell": 3}}, "PBEsol against r2SCAN": {"on_each_member's_sign": {"agree": 4, "disagree": 0}, "on_each_pair's_order": {"agree": 3, "disagree": 0, "too_close_to_tell": 3}, "mean_difference": -0.17, "mean_absolute_difference_as_percent_of_the_mean_size": 7.1, "mean_absolute_difference_in_changes_between_members_as_percent_of_their_mean_size": 44.4}, "r2SCAN+rVV10 against r2SCAN": {"on_each_member's_sign": {"agree": 4, "disagree": 0}, "on_each_pair's_order": {"agree": 4, "disagree": 0, "too_close_to_tell": 2}, "mean_difference": 0.405, "mean_absolute_difference_as_percent_of_the_mean_size": 16.9, "mean_absolute_difference_in_changes_between_members_as_percent_of_their_mean_size": 66.7}, "HSE06 against r2SCAN": {"on_each_member's_sign": {"agree": 4, "disagree": 0}, "on_each_pair's_order": {"agree": 3, "disagree": 1, "too_close_to_tell": 2}, "mean_difference": -0.218, "mean_absolute_difference_as_percent_of_the_mean_size": 9.1, "mean_absolute_difference_in_changes_between_members_as_percent_of_their_mean_size": 130.6}}}, {"quantity": "the rigid work of separation, in J/m²", "methods_and_checks": ["The work of separation is the energy to part the crystal at a cut, per unit area, and so is the sum of the two new faces' energies. The rigid one moves the two sides apart with no atom relaxed, and the traction is its slope with the opening. r²SCAN relaxed a member in VASP 6.6.1 (a patched build), and any other functional is a single point on its structures, strained to its own lattice but for HSE06 and r²SCAN+rVV10. On the cases calculated so far, the main method missed its check against published measurements, most of them taken from abstracts or at second hand: Griffith's toughness was off by 31% (0.18 MPa√m) at the median of 37 measured planes of brittle crystals, and too low in 25, and the order was right in 92% of the pairs whose measurements differ by over 30%. The plane of lowest toughness was one that is seen to cleave most readily in 36 of 47 crystals."], "members": [{"member": "KTaO3", "note": "The narrow slab's relaxation reaches its held middle, whose bonds changed by up to 6.6% and whose forces reach 5.8 eV/Å. So a thicker slab may give a lower work. The narrow slab relaxed without the dipole correction, though its faces' levels differ by 1.3 eV. With it its ions would move a little, and those levels with them. The cut's two faces differ, and charge or a field can pass between them through so thin a slab. The work may then depend on its thickness. The rigid cut has no gap, as is usual for a polar cut, whose work may be much lower with a stepped cut in a larger cell than was searched. The wider slab's relaxation reaches its held middle, whose bonds changed by up to 1.3% and whose forces reach 2.2 eV/Å. So a thicker slab may give a lower work.", "r2SCAN": 3.96, "PBEsol": 3.64, "r2SCAN+rVV10": 4.34}, {"member": "SrTiO3", "note": "In r²SCAN this structure is unstable, or nearly so, even with no load: its lowest phonon is 2.88i THz at Γ, and its stiffness's least eigenvalue 123 GPa. So the values are those of a crystal that may distort only as far as its cell and symmetry allow. The cut's two faces differ, and charge or a field can pass between them through so thin a slab. The work may then depend on its thickness.", "r2SCAN": 2.85, "PBEsol": 2.68, "r2SCAN+rVV10": 3.25}, {"member": "BaZrO3", "note": "The cut's two faces differ, and charge or a field can pass between them through so thin a slab. The work may then depend on its thickness.", "r2SCAN": 2.56, "PBEsol": 2.43, "r2SCAN+rVV10": 2.94}, {"member": "BaSnO3", "note": "The cut's two faces differ, and charge or a field can pass between them through so thin a slab. The work may then depend on its thickness.", "r2SCAN": 2.5, "PBEsol": 2.32, "r2SCAN+rVV10": 2.92}], "agreement": {"margin": 0.03, "all methods": {"on_each_member's_sign": {"agree": 4, "disagree": 0}, "on_each_pair's_order": {"agree": 5, "disagree": 0, "too_close_to_tell": 1}}, "PBEsol against r2SCAN": {"on_each_member's_sign": {"agree": 4, "disagree": 0}, "on_each_pair's_order": {"agree": 6, "disagree": 0}, "mean_difference": -0.2, "mean_absolute_difference_as_percent_of_the_mean_size": 6.7, "mean_absolute_difference_in_changes_between_members_as_percent_of_their_mean_size": 12.4}, "r2SCAN+rVV10 against r2SCAN": {"on_each_member's_sign": {"agree": 4, "disagree": 0}, "on_each_pair's_order": {"agree": 5, "disagree": 0, "too_close_to_tell": 1}, "mean_difference": 0.395, "mean_absolute_difference_as_percent_of_the_mean_size": 13.3, "mean_absolute_difference_in_changes_between_members_as_percent_of_their_mean_size": 3.0}}}, {"quantity": "the peak of the rigid traction, in GPa", "methods_and_checks": ["The work of separation is the energy to part the crystal at a cut, per unit area, and so is the sum of the two new faces' energies. The rigid one moves the two sides apart with no atom relaxed, and the traction is its slope with the opening. r²SCAN relaxed a member in VASP 6.6.1 (a patched build), and any other functional is a single point on its structures, strained to its own lattice but for HSE06 and r²SCAN+rVV10. On the cases calculated so far, the main method missed its check against published measurements, most of them taken from abstracts or at second hand: Griffith's toughness was off by 31% (0.18 MPa√m) at the median of 37 measured planes of brittle crystals, and too low in 25, and the order was right in 92% of the pairs whose measurements differ by over 30%. The plane of lowest toughness was one that is seen to cleave most readily in 36 of 47 crystals."], "members": [{"member": "KTaO3", "note": "The narrow slab's relaxation reaches its held middle, whose bonds changed by up to 6.6% and whose forces reach 5.8 eV/Å. So a thicker slab may give a lower work. The narrow slab relaxed without the dipole correction, though its faces' levels differ by 1.3 eV. With it its ions would move a little, and those levels with them. The cut's two faces differ, and charge or a field can pass between them through so thin a slab. The work may then depend on its thickness. The rigid cut has no gap, as is usual for a polar cut, whose work may be much lower with a stepped cut in a larger cell than was searched. The wider slab's relaxation reaches its held middle, whose bonds changed by up to 1.3% and whose forces reach 2.2 eV/Å. So a thicker slab may give a lower work.", "r2SCAN": 28.4, "PBEsol": 27.1, "r2SCAN+rVV10": 29.8}, {"member": "SrTiO3", "note": "In r²SCAN this structure is unstable, or nearly so, even with no load: its lowest phonon is 2.88i THz at Γ, and its stiffness's least eigenvalue 123 GPa. So the values are those of a crystal that may distort only as far as its cell and symmetry allow. The cut's two faces differ, and charge or a field can pass between them through so thin a slab. The work may then depend on its thickness.", "r2SCAN": 21.0, "PBEsol": 20.5, "r2SCAN+rVV10": 22.4}, {"member": "BaZrO3", "note": "The cut's two faces differ, and charge or a field can pass between them through so thin a slab. The work may then depend on its thickness.", "r2SCAN": 18.3, "PBEsol": 18.1, "r2SCAN+rVV10": 19.7}, {"member": "BaSnO3", "note": "The cut's two faces differ, and charge or a field can pass between them through so thin a slab. The work may then depend on its thickness.", "r2SCAN": 18.7, "PBEsol": 18.0, "r2SCAN+rVV10": 20.2}], "agreement": {"margin": 0.3, "all methods": {"on_each_member's_sign": {"agree": 4, "disagree": 0}, "on_each_pair's_order": {"agree": 5, "disagree": 0, "too_close_to_tell": 1}}, "PBEsol against r2SCAN": {"on_each_member's_sign": {"agree": 4, "disagree": 0}, "on_each_pair's_order": {"agree": 5, "disagree": 0, "too_close_to_tell": 1}, "mean_difference": -0.675, "mean_absolute_difference_as_percent_of_the_mean_size": 3.1, "mean_absolute_difference_in_changes_between_members_as_percent_of_their_mean_size": 10.7}, "r2SCAN+rVV10 against r2SCAN": {"on_each_member's_sign": {"agree": 4, "disagree": 0}, "on_each_pair's_order": {"agree": 6, "disagree": 0}, "mean_difference": 1.42, "mean_absolute_difference_as_percent_of_the_mean_size": 6.6, "mean_absolute_difference_in_changes_between_members_as_percent_of_their_mean_size": 0.9}}}, {"quantity": "Griffith's toughness at its least, in MPa√m", "methods_and_checks": ["The work of separation is the energy to part the crystal at a cut, per unit area, and so is the sum of the two new faces' energies. The rigid one moves the two sides apart with no atom relaxed, and the traction is its slope with the opening. r²SCAN relaxed a member in VASP 6.6.1 (a patched build), and any other functional is a single point on its structures, strained to its own lattice but for HSE06 and r²SCAN+rVV10. On the cases calculated so far, the main method missed its check against published measurements, most of them taken from abstracts or at second hand: Griffith's toughness was off by 31% (0.18 MPa√m) at the median of 37 measured planes of brittle crystals, and too low in 25, and the order was right in 92% of the pairs whose measurements differ by over 30%. The plane of lowest toughness was one that is seen to cleave most readily in 36 of 47 crystals."], "members": [{"member": "KTaO3", "note": "The narrow slab's relaxation reaches its held middle, whose bonds changed by up to 6.6% and whose forces reach 5.8 eV/Å. So a thicker slab may give a lower work. The narrow slab relaxed without the dipole correction, though its faces' levels differ by 1.3 eV. With it its ions would move a little, and those levels with them. The cut's two faces differ, and charge or a field can pass between them through so thin a slab. The work may then depend on its thickness. The rigid cut has no gap, as is usual for a polar cut, whose work may be much lower with a stepped cut in a larger cell than was searched. The wider slab's relaxation reaches its held middle, whose bonds changed by up to 1.3% and whose forces reach 2.2 eV/Å. So a thicker slab may give a lower work.", "r2SCAN": 0.94}, {"member": "BaZrO3", "note": "The cut's two faces differ, and charge or a field can pass between them through so thin a slab. The work may then depend on its thickness.", "r2SCAN": 0.79}, {"member": "BaSnO3", "note": "The cut's two faces differ, and charge or a field can pass between them through so thin a slab. The work may then depend on its thickness.", "r2SCAN": 0.8}]}]}